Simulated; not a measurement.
{"formula": "LaY3B24", "space_group": "P4/mmm", "property": "orbital make-up of the electronic states", "method": {"name": "r²SCAN, with Löwdin's projections of the states", "program": "our DFT code", "known_error": "In our tests on 61 crystals, our DFT code and VASP agreed within 0.05 eV on a centre and 1 point on a share nine times in ten, but another choice of orbitals often changes a share by 10 to 60% of itself, and typically moves a centre by 0.1 eV, or by 0.3 for an early metal's d and 0.7 for a metal's p."}, "notes": ["Our DFT code projects the states on free atoms' orbitals, made orthogonal by Löwdin's method, and our own script averages over energy, so counts and shares are approximate.", "A shell's centre is the mean energy of the middle 80% of its filled states, over all its element's atoms, and its marks are the means around their 10% and 90% points. Its count includes its share of the bonds, so a formally empty shell has one too.", "Energies are from the Fermi level, and states are counted down to −12 eV, or −17 for La 5d, Y 4d and B 2p. A shell may have gaps between its marks, so its centre is a mean and needn't be a level. Weight in a distant band can pull a mark far out, and the centre too.", "Densities of states are of both spins, and are converged to about 5%, except beside narrow peaks and in dips. Those at the Fermi level are averaged over about 0.1 eV, so beside a steep edge they take in its tail.", "The rest of the states lies in shells that aren't named, such as most elements' outer s, or in no orbital, as between the atoms. Most metals' empty p shells aren't projected on, so their neighbours' counts and shares take in part of that weight.", "The d shells of La and Y are wide enough to take in part of the neighbours' states, so their weight in the filled states and at the Fermi level can be too high.", "The f shell of La is empty in the free atom, so its count is mixed in from other states, and its weight in the filled states and at the Fermi level depends much on the projection."], "structure": {"cell": {"a": 4.106, "c": 16.426}, "sites": [["La", "1a", 0, 0, 0], ["Y", "1b", 0, 0, 0.5], ["Y", "2g", 0, 0, 0.2469], ["B", "2h", 0.5, 0.5, 0.0507], ["B", "2h", 0.5, 0.5, 0.2017], ["B", "2h", 0.5, 0.5, 0.3008], ["B", "2h", 0.5, 0.5, 0.4504], ["B", "8t", 0.1991, 0.5, 0.3756], ["B", "8t", 0.1992, 0.5, 0.1269]], "relaxed_in": "r²SCAN", "starting_structure": "a guess, made by putting other elements into another crystal's structure, and relaxing or resizing it with learned potentials"}, "values": {"filled_shells": {"La 5d": {"electrons_per_atom": 1.6, "centre_eV": -4.98, "lower_mark_eV": -10.4, "upper_mark_eV": -0.7}, "La 4f": {"electrons_per_atom": 0.3, "centre_eV": -2.59, "lower_mark_eV": -6.7, "upper_mark_eV": -0.2}, "Y 4d": {"electrons_per_atom": 1.6, "centre_eV": -4.56, "lower_mark_eV": -10.2, "upper_mark_eV": -0.5}, "B 2p": {"electrons_per_atom": 2.5, "centre_eV": -6.16, "lower_mark_eV": -12.3, "upper_mark_eV": -2.9}}, "states_at_the_fermi_level_per_eV_per_atom": 0.12, "mean_states_per_eV_per_atom_in_ranges_from_the_fermi_level": {"−1.5 to 0 eV": 0.077, "−0.3 to 0 eV": 0.11, "0 to 0.3 eV": 0.12, "0 to 1.5 eV": 0.21}, "shares_at_the_fermi_level_percent": {"B 2p": 45, "Y 4d": 36, "La 5d": 9, "La 4f": 5, "the rest": 5}, "states_at_the_fermi_level_per_eV_per_atom_of_its_element": {"La 5d": 0.29, "La 4f": 0.16, "Y 4d": 0.39, "B 2p": 0.061}}, "ground_state": {"method": "r²SCAN", "program": "our DFT code", "energy_above_hull_meV_per_atom": 10, "magnetic_order": "none"}, "notes_on_the_results": {"notes": ["Within 1.5 eV of the Fermi level the density of states, per eV and atom and averaged over about 0.1 eV, is highest (0.38) at +1.35 eV. Within 1.5 eV of the Fermi level it is lowest (0.049) at the lower end of that range."]}, "run_times": {"this_property": ["Our DFT code, r²SCAN single point with density of states (28 atoms, 243 k-points, 1,024-point k-mesh for the density of states): 27 s on 16 vCPUs (AMD EPYC)."]}}